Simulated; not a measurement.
{"series": "Pairs of Mg on a site of Ga with a defect on a site of Ga in wurtzite GaN, at the charge -1", "what_changes": "the partner", "about": "These values are gathered from the members' own records, and the series may have further members that aren't given here. A pair of members is compared in the methods that have both. The methods disagree on it if two put it in opposite orders, each by more than any stated margin, and it's otherwise too close to tell if one is within that margin. Signs are counted likewise. A percentage is null where the mean size is within the margin. Agreement between methods doesn't show that they're right.", "quantities": [{"quantity": "the relaxation volume with the Fermi level tied to the valence band's edge, in Å³", "methods_and_checks": ["Plane-wave PAW DFT, from supercells' stresses, with each method on its own lattice. Against measurements, and as a share of their mean size, HSE06 missed the volumes of 12 dopants in Si, Ge, GaAs and diamond by 20% on average, the pressure shifts of 16 levels in Si, Ge, GaAs and InP by 19%, and the traceless dipoles of 6 defects in Si and diamond by 26%, with every clear sign right. Most of those levels' shifts are largely the band's own. No other host was checked, and so no oxide or nitride."], "members": [{"member": "B on a site of Ga", "HSE06": -10.4, "DD-r²SCAN": -9.9, "r²SCAN": -10.3}, {"member": "Ca on a site of Ga", "HSE06": 14.0, "DD-r²SCAN": 13.9, "r²SCAN": 13.6}, {"member": "Cd on a site of Ga", "HSE06": 11.9, "DD-r²SCAN": 11.8, "r²SCAN": 11.2}, {"member": "Fe on a site of Ga", "HSE06": 4.0, "DD-r²SCAN": 4.1, "r²SCAN": 3.7}, {"member": "Li on a site of Ga", "HSE06": 6.4, "DD-r²SCAN": 6.3, "r²SCAN": 4.8}, {"member": "Mg on a site of Ga", "HSE06": 6.8, "DD-r²SCAN": 6.8, "HSEsol": 6.7}, {"member": "Mn on a site of Ga", "HSE06": 4.5, "DD-r²SCAN": 4.7, "r²SCAN": 4.1}, {"member": "Zn on a site of Ga", "HSE06": 5.3, "DD-r²SCAN": 5.2, "r²SCAN": 4.3}], "agreement": {"margin": 0.7, "all methods": {"on_each_member's_sign": {"agree": 8, "disagree": 0}, "on_each_pair's_order": {"agree": 22, "disagree": 0, "too_close_to_tell": 6}}, "DD-r²SCAN against HSE06": {"on_each_member's_sign": {"agree": 8, "disagree": 0}, "on_each_pair's_order": {"agree": 25, "disagree": 0, "too_close_to_tell": 3}, "mean_difference": 0.05, "mean_absolute_difference_as_percent_of_the_mean_size": 1.9, "mean_absolute_difference_in_changes_between_members_as_percent_of_their_mean_size": 2.9}, "r²SCAN against HSE06": {"on_each_member's_sign": {"agree": 7, "disagree": 0}, "on_each_pair's_order": {"agree": 16, "disagree": 0, "too_close_to_tell": 5}, "mean_difference": -0.614, "mean_absolute_difference_as_percent_of_the_mean_size": 8.0, "mean_absolute_difference_in_changes_between_members_as_percent_of_their_mean_size": 7.5}}}]}